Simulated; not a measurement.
{"formula": "Ce2US3", "space_group": "P-3m1", "property": "a calculation that gave no result", "of": {"calculation": "a core-hole calculation", "settings": {"element": "Ce", "functional": "hse06"}}, "method": {"name": "a core-hole calculation in HSE06, for the crystal as relaxed in r²SCAN", "program": "dft"}, "notes": ["The remaining notes are on the crystal's structure and ground state.", "r²SCAN leaves the 4f electron of trivalent Ce at the Fermi level, which can make an insulator a metal. A partly filled 4f shell has several states in r²SCAN, and a calculation can end in one that is up to 0.1 eV per atom above the lowest.", "A partly filled 5f shell has several states in r²SCAN, and a calculation can end in one that is up to 0.1 eV per atom above the lowest, with another gap and another ranking of the magnetic orders. In our tests, r²SCAN's volumes for metals with moments on uranium ran from 4% too small to 7% too large.", "DFT can miss strong correlation in the 5f bands of uranium, so the real states at the Fermi level may be quite different.", "r²SCAN can give a metal moments that are too large, or that the real one lacks, and can choose the wrong order."], "caution": "The crystal's structure or ground state is in some doubt; see the notes after the results.", "structure": {"cell": {"a": 4.071, "c": 9.84}, "sites": [["Ce", "2d", "1/3", "2/3", 0.3255], ["U", "1a", 0, 0, 0], ["S", "1b", 0, 0, 0.5], ["S", "2d", "1/3", "2/3", 0.8415]], "relaxed_in": "r²SCAN", "starting_structure": "a guess, made by putting other elements into another crystal's structure, and relaxing or resizing it with learned potentials"}, "ground_state": {"method": "r²SCAN", "program": "dft", "energy_above_hull_meV_per_atom": 14, "magnetic_order": "ferrimagnetic", "kind_of_order_is_decided_in_this_method": false}, "notes_on_the_results": {"notes": ["The supercell needed more memory than a run is given here.", "The remaining notes are on the crystal's structure and ground state.", "The ground state's moments on uranium are the spins alone, without the orbital moments that spin–orbit coupling brings. The real moments on uranium, and their order, may be quite different, and in many such metals they vanish.", "The magnetic order is undecided, since the lowest states are too close to rank with confidence."]}, "run_times": {"this_calculation": ["HSE06 single point (6 atoms, 192 k-points, spin-polarised): 52 min on 16 vCPUs (Intel Xeon).", "HSE06 ΔSCF core-level binding energy from a ground state and a core-hole run, out of memory (48 atoms, 3×3×3 k-mesh, spin-polarised): 21 s on 32 vCPUs (Intel Xeon).", "Together these used 14 vCPU-hours."]}}